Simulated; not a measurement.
{"series": "Adsorption of the fluorocarbons on α-cristobalite SiO₂(101) with 4.9 Si–CH₃ per nm²", "what_changes": "the carbon frame", "about": "These values are gathered from the members' own records, and the series may have further members that aren't given here. A pair of members is compared in the methods that have both. The methods disagree on it if two put it in opposite orders, each by more than any stated margin, and it's otherwise too close to tell if one is within that margin. Signs are counted likewise. A percentage is null where the mean size is within the margin. Agreement between methods doesn't show that they're right.", "quantities": [{"quantity": "adsorption energy, in eV", "methods_and_checks": ["Plane-wave PAW DFT, with one adsorbate in a periodic slab's cell. A learned potential proposed the poses, r²SCAN+rVV10 relaxed the best, and the other functionals took its lowest structure, which they relaxed again on metals and left as it was elsewhere, so another form may be lower in them. Each value is for the lowest structure found in which the adsorbate stays whole, counted from the clean slab and the free adsorbate, and is negative for binding. A member that reacted in every start, or in effect in its lowest structure, is missing. Reactions weren't searched for and no barrier was calculated, so a member with no remark on a lower product may be only metastable too. Members can also differ in their cell, as each one's coverage shows, and unlike surfaces in their slab's thickness and in how fully they're ended."], "members": [{"member": "CF4", "note": "0.6 per nm²; no bond to the surface; its class is unchecked against measurements", "r²SCAN+rVV10": -0.2, "rev-vdW-DF2": -0.13, "RPBE-D3": -0.12, "HSE06-D3": -0.11, "ωB97M-V": -0.19}, {"member": "C4F6", "note": "0.6 per nm²; no bond to the surface; the search also met a lower product of a reaction, at -1.09 eV in r²SCAN+rVV10; its class is unchecked against measurements", "r²SCAN+rVV10": -0.33, "rev-vdW-DF2": -0.26, "RPBE-D3": -0.26, "HSE06-D3": -0.28, "ωB97M-V": -0.34}, {"member": "C4F8", "note": "0.6 per nm²; no bond to the surface; its class is unchecked against measurements", "r²SCAN+rVV10": -0.33, "rev-vdW-DF2": -0.25, "RPBE-D3": -0.22, "HSE06-D3": -0.23, "ωB97M-V": -0.33}], "agreement": {"margin": 0.05, "all methods": {"on_each_member's_sign": {"agree": 3, "disagree": 0}, "on_each_pair's_order": {"agree": 2, "disagree": 0, "too_close_to_tell": 1}}, "rev-vdW-DF2 against r²SCAN+rVV10": {"on_each_member's_sign": {"agree": 3, "disagree": 0}, "on_each_pair's_order": {"agree": 2, "disagree": 0, "too_close_to_tell": 1}, "mean_difference": 0.0733, "mean_absolute_difference_as_percent_of_the_mean_size": 25.6, "mean_absolute_difference_in_changes_between_members_as_percent_of_their_mean_size": 7.7}, "RPBE-D3 against r²SCAN+rVV10": {"on_each_member's_sign": {"agree": 3, "disagree": 0}, "on_each_pair's_order": {"agree": 2, "disagree": 0, "too_close_to_tell": 1}, "mean_difference": 0.0867, "mean_absolute_difference_as_percent_of_the_mean_size": 30.2, "mean_absolute_difference_in_changes_between_members_as_percent_of_their_mean_size": 30.8}, "HSE06-D3 against r²SCAN+rVV10": {"on_each_member's_sign": {"agree": 3, "disagree": 0}, "on_each_pair's_order": {"agree": 2, "disagree": 0, "too_close_to_tell": 1}, "mean_difference": 0.08, "mean_absolute_difference_as_percent_of_the_mean_size": 27.9, "mean_absolute_difference_in_changes_between_members_as_percent_of_their_mean_size": 38.5}, "ωB97M-V against r²SCAN+rVV10": {"on_each_member's_sign": {"agree": 3, "disagree": 0}, "on_each_pair's_order": {"agree": 2, "disagree": 0, "too_close_to_tell": 1}, "mean_difference": 0.0, "mean_absolute_difference_as_percent_of_the_mean_size": 2.3, "mean_absolute_difference_in_changes_between_members_as_percent_of_their_mean_size": 15.4}}}]}